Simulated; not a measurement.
{"material": "P-4m2 InGaAs₂(001) [zincblende (100)] on Pbcm CaNb₂O₄(100)", "family": "junctions of semiconductors and insulators", "design": {"substrate": "CaNb2O4", "film": "InGaAs2", "fit": 1}, "method": "One abrupt interface between two stoichiometric slabs in vacuum, at 0 K, with the film strained to the substrate. Indices are on the axes of each space group's standard setting. Each crystal was relaxed beforehand in r²SCAN+rVV10 in VASP. The learned potential PET-MAD ranked its faces and endings, and with D3 chose the arrangement, and but for magnetic metals and some other magnets set the film's thinning and inner displacements and each slab's far face, which DFT holds as they are. r²SCAN+rVV10 in our DFT code (PAW, 480 eV, dipole correction) relaxed up to 6 Å on each side of the interface, and the same atoms of each slab alone, for up to three pairs of endings. The values are those of the pair with the highest work of separation less the cost of its two cuts, which is the potential's less what the bare slabs gain in DFT. A further search with PET-MAD and D3 then tried InGaAs₂(001) with endings that keep alternate atoms of a plane, as on a chessboard. Its best pair of endings was relaxed in the same way, with its next if that was within 0.5 J/m², unless the potential put them over 1.5 J/m² behind the first search's best. They're ranked against single points of the first search's leading pair on that build, whose relaxed bare substrate they use where they share it. In that ranking the cuts' costs are from the bare slabs' DFT energies, with the potential's allowance for one face of a slab having relaxed more than the other. Any lead of under 0.4 J/m² then counts as a tie, as does one against a further pair that rests on the cost of a slab whose two faces are unlike. Band edges are those of the unstrained bulk crystals in HSE06, plus any spin–orbit shift, lined up by the atoms' potentials in each slab's middle, and followed to the interface along any field there. The spin–orbit shifts of CaNb₂O₄ and InGaAs₂ are from r²SCAN in VASP.", "check_against_measurements": {"summary": "The valence offsets were compared with published measurements on 103 pairs, whatever face was measured, and the conduction offsets on 40, many of them derived from measured gaps. They were 0.91 and 0.93 eV off (root mean square). Half of the valence offsets were within 0.38 eV, but 19 missed by over 1 eV, and the worst by 3.9 eV. Sorted afterwards, those with a face that is said to be made neutral by a partly filled plane, or with a warning of a field, did no better than predicting no change, and those with a gap of over 6 eV were about 1.2 eV off. The work and the dipole are unchecked. About a fifth of the library was added after this comparison: most of its magnets, ordered alloys and semimetals, every crystal of over 24 atoms, and those with Pr, Nd or a noble gas.", "properties": {"valence offset": {"bar": "missed, with a mean error in a change of 0.92 eV, against a bar of 0.35 and 1.76 for predicting no change", "least_change_taken_as_resolved": "0.95 eV"}, "conduction offset": {"bar": "missed, with a mean error in a change of 0.70 eV, against a bar of 0.35 and 1.42 for predicting no change", "least_change_taken_as_resolved": "0.95 eV"}}}, "warnings": ["Under this face, InGaAs₂'s ordered cell has planes with unlike shares of In and Ga, where a random alloy's are alike. So its bare levels and the values belong to this ordering and ending, and needn't be the alloy's.", "Only those faces of CaNb₂O₄ that have small cells were tried, so it may have one of lower energy.", "InGaAs₂ is a small ordered cell, which stands for a crystal whose mixed atoms are usually disordered. Its gap and band edges may differ from a random one's by a few tenths of an eV.", "Nothing tests how far the two crystals would react in time, or whether this interface could be grown. Other faces, endings or oxygen contents can give very different values."], "caution": "Some of these results are doubtful; see the notes after them.", "substrate": {"formula": "CaNb2O4", "space_group": "Pbcm", "lattice_lengths_A": [5.048, 11.88, 5.831], "face": "(100)", "cells_in_the_ending": 1, "outer_planes_before_relaxing": "Nb₂, O₄ at 0.8 Å, Ca₂Nb₂ at 2.4 Å (the cut goes through a plane of O₈, and leaves it partly filled, with O₄)", "on_the_relaxed_bare_face": "each element's outermost atom lies at a depth of 0.0 Å for Nb, 0.7 Å for O and 2.3 Å for Ca", "hse06_gap_eV": 2.09, "r2scan_rvv10_gap_without_spin_orbit_coupling_eV": 1.5, "spin_orbit_coupling_included": true, "bare_ionisation_energy_eV": 4.18, "bare_electron_affinity_eV": 2.08}, "film": {"formula": "InGaAs2", "space_group": "P-4m2", "lattice_lengths_A": [4.129, 4.129, 5.929], "face": "(001)", "cells_in_the_ending": 2, "outer_planes_before_relaxing": "Ga, As₂ at 1.4 Å, In₂ at 3.0 Å", "on_the_relaxed_bare_face": "each element's outermost atom lies at a depth of 0.0 Å for Ga, 0.0 Å for As and 1.7 Å for In", "note": "The lattice lengths are the unstrained crystal's, and the bare levels the strained film's.", "hse06_gap_eV": 0.56, "r2scan_rvv10_gap_without_spin_orbit_coupling_eV": 0.33, "spin_orbit_coupling_included": true, "bare_ionisation_energy_eV": 4.92, "bare_electron_affinity_eV": 4.36}, "fit": "4 cells of InGaAs₂(001) on 1 of CaNb₂O₄(100), with [1-10] along [001], in 69.3 Å² and 204 atoms; the film is strained by +1.7% and −0.1% in the plane and −0.8% along its normal", "values": {"valence_offset_eV": null, "conduction_offset_eV": null, "work_of_separation_J_per_m2": null, "shortest_distance_across_A": 2.67, "interface_dipole_eV": null, "alignment": null}, "standard_errors": {"work_of_separation_J_per_m2": null, "valence_offset_eV": null, "conduction_offset_eV": null, "interface_dipole_eV": null, "shortest_distance_across_A": 0.05}, "definitions": {"valence_offset_eV": "The film's valence edge less the substrate's.", "conduction_offset_eV": "The film's conduction edge less the substrate's.", "work_of_separation_J_per_m2": "The energy to part the interface into two relaxed slabs, with the film still strained.", "shortest_distance_across_A": "The shortest distance between an atom of the substrate and one of the film.", "interface_dipole_eV": "How far joining raises the film's levels against the substrate's, from where a common vacuum level puts them.", "standard_errors": "Rough allowances for tied endings, a field in a slab, charge in r²SCAN's bands or a semimetal's gap on the k-mesh. They aren't statistical, and leave out the method's own error."}, "search": ["CaNb₂O₄ ends, before relaxing and in one cell of its face, in Nb₂, O₄ at 0.8 Å, Ca₂Nb₂ at 2.4 Å (the cut goes through a plane of O₈, and leaves it partly filled, with O₄)", "InGaAs₂(001) is made neutral by a partly filled outer plane, and ends, before relaxing and in 2 cells of its face, in Ga, As₂ at 1.4 Å, In₂ at 3.0 Å", "InGaAs₂'s indices are on its ordered cell's axes, and its (001) is the (100) face of its parent zincblende"], "other_endings": null, "bonding": "shortest distance across 2.67 Å (As–Nb, the film's atom first); contacts within 1.17 times their covalent radii and 0.7 Å of both atoms' shortest: As–Nb 5.8 per nm² at 2.67–2.95 Å, Ga–Nb 2.9 per nm² at 2.73–2.75 Å", "structure": {"cell_A": [[5.831, 0.0, 0.0], [0.0, 11.88, 0.0], [0.0, 0.0, 64.0]], "symbols": "Nb Nb O O O O Ca Ca Nb Nb O O O O O O O O Nb Nb Ca Ca Nb Nb O O O O O O O O Nb Nb Ca Ca Nb Nb O O O O O O O O Nb Nb Ca Ca Nb Nb O O O O O O O O Nb Nb Ca Ca Nb Nb O O O O O O O O Nb Nb Ca Ca Nb Nb O O O O O O O O Nb Nb Ca Ca Nb Nb O O O O O O O O Nb Nb Ca Ca Nb Nb O O O O O O O O Nb Nb Ca Ca Nb Nb O O O O O O O O Nb Nb Ca Ca O O O O Nb Nb Ga As As In In As As Ga Ga As As In In As As Ga Ga As As In In As As Ga Ga As As In In As As Ga Ga As As In In As As Ga Ga As As In In As As Ga Ga As As In In As As Ga Ga As As In In As As Ga", "substrate_atoms": 140, "positions_from_the_learned_potential_A": [[0.0, 8.91, 7.36], [2.92, 8.91, 7.36], [4.37, 7.62, 8.0], [1.46, 10.2, 8.01], [4.37, 10.25, 8.03], [1.46, 7.57, 8.03], [4.37, 0.11, 9.68], [1.46, 5.83, 9.68], [4.37, 8.88, 9.74], [1.46, 8.94, 9.75], [2.9, 1.63, 10.58], [0.01, 1.63, 10.58], [2.92, 4.32, 10.58], [5.82, 4.31, 10.58], [2.94, 10.24, 10.57], [5.81, 10.24, 10.57], [2.89, 7.58, 10.57], [0.02, 7.58, 10.57], [1.46, 3.02, 11.35], [4.37, 2.92, 11.35], [1.46, 11.85, 11.52], [4.37, 5.97, 11.51], [5.83, 8.91, 12.28], [2.91, 8.91, 12.28], [1.46, 1.71, 13.0], [4.37, 4.23, 13.0], [1.46, 4.27, 13.02], [4.38, 1.67, 13.01], [4.37, 7.6, 13.1], [1.46, 10.22, 13.11], [4.37, 10.18, 13.12], [1.46, 7.64, 13.11], [0.0, 2.97, 13.84], [2.92, 2.97, 13.84], [4.37, 0.04, 14.62], [1.46, 5.9, 14.62], [4.37, 8.87, 14.78], [1.46, 8.95, 14.78], [2.89, 1.64, 15.54], [0.03, 1.64, 15.54], [2.94, 4.3, 15.54], [5.8, 4.3, 15.54], [2.94, 10.24, 15.62], [5.8, 10.24, 15.62], [2.89, 7.58, 15.62], [0.03, 7.58, 15.62], [1.46, 3.01, 16.39], [4.37, 2.93, 16.39], [1.46, 11.84, 16.55], [4.37, 5.98, 16.55], [0.0, 8.91, 17.32], [2.92, 8.91, 17.32], [1.46, 1.7, 18.04], [4.37, 4.24, 18.04], [1.46, 4.28, 18.07], [4.37, 1.66, 18.07], [4.37, 7.6, 18.14], [1.46, 10.22, 18.14], [4.37, 10.18, 18.17], [1.46, 7.64, 18.17], [0.0, 2.97, 18.89], [2.92, 2.97, 18.89], [4.37, 0.04, 19.66], [1.46, 5.9, 19.66], [4.37, 8.87, 19.83], [1.46, 8.95, 19.83], [2.89, 1.64, 20.59], [0.03, 1.64, 20.59], [2.94, 4.3, 20.59], [5.8, 4.3, 20.59], [2.94, 10.24, 20.67], [5.8, 10.24, 20.67], [2.89, 7.58, 20.67], [0.03, 7.58, 20.67], [1.46, 3.01, 21.43], [4.37, 2.93, 21.43], [1.46, 11.84, 21.6], [4.37, 5.98, 21.6], [0.0, 8.91, 22.37], [2.92, 8.91, 22.37], [1.46, 1.7, 23.09], [4.37, 4.24, 23.09], [1.46, 4.28, 23.12], [4.37, 1.66, 23.12], [4.37, 7.6, 23.19], [1.46, 10.22, 23.19], [4.37, 10.18, 23.22], [1.46, 7.64, 23.22], [0.0, 2.97, 23.94], [2.92, 2.97, 23.94], [4.37, 0.04, 24.71], [1.46, 5.9, 24.71], [4.37, 8.87, 24.88], [1.46, 8.95, 24.88], [2.89, 1.64, 25.64], [0.03, 1.64, 25.64], [2.94, 4.3, 25.64], [5.8, 4.3, 25.64], [2.94, 10.24, 25.72], [5.8, 10.24, 25.72], [2.89, 7.58, 25.72], [0.03, 7.58, 25.72], [1.46, 3.01, 26.48], [4.37, 2.93, 26.48], [1.46, 11.84, 26.65], [4.37, 5.98, 26.65], [0.0, 8.91, 27.42], [2.92, 8.91, 27.42], [1.46, 1.7, 28.13], [4.37, 4.24, 28.13], [1.46, 4.28, 28.14], [4.37, 1.66, 28.14], [4.38, 7.62, 28.25], [1.46, 10.2, 28.25], [4.37, 10.16, 28.27], [1.46, 7.65, 28.26], [0.0, 2.97, 28.96], [2.91, 2.97, 28.96], [4.37, 0.03, 29.77], [1.47, 5.91, 29.77], [4.37, 8.86, 29.93], [1.46, 8.96, 29.93], [2.89, 1.64, 30.65], [0.02, 1.65, 30.65], [2.95, 4.3, 30.66], [5.81, 4.3, 30.66], [2.92, 10.24, 30.69], [5.82, 10.24, 30.69], [2.91, 7.57, 30.69], [0.01, 7.57, 30.69], [1.46, 3.0, 31.48], [4.37, 2.94, 31.47], [1.44, 11.7, 31.76], [4.39, 6.11, 31.78], [1.41, 1.7, 33.13], [4.42, 4.23, 33.12], [1.47, 4.21, 33.11], [4.38, 1.72, 33.09], [5.83, 2.97, 33.95], [2.92, 2.95, 33.99], [0.03, 8.86, 56.64], [1.64, 1.29, 56.61], [4.24, 10.49, 56.61], [2.94, 2.92, 54.93], [0.03, 11.83, 54.94], [1.49, 10.36, 53.33], [4.4, 1.43, 53.33], [0.03, 8.86, 51.99], [2.94, 11.83, 51.99], [1.49, 1.44, 50.64], [4.4, 10.35, 50.64], [2.94, 2.92, 49.05], [0.03, 11.83, 49.05], [1.49, 10.35, 47.46], [4.4, 1.44, 47.46], [0.03, 8.86, 46.11], [2.94, 11.83, 46.11], [1.49, 1.44, 44.76], [4.4, 10.35, 44.76], [2.94, 2.92, 43.17], [0.03, 11.83, 43.17], [1.49, 10.35, 41.58], [4.4, 1.44, 41.58], [0.03, 8.86, 40.23], [2.94, 11.83, 40.23], [1.4, 1.29, 38.93], [4.36, 10.28, 38.8], [2.95, 2.91, 37.73], [0.1, 11.61, 37.2], [1.49, 10.36, 35.31], [4.67, 1.82, 36.06], [2.72, 0.53, 35.3], [0.03, 2.92, 56.64], [1.64, 7.23, 56.61], [4.24, 4.56, 56.61], [2.94, 8.86, 54.93], [0.03, 5.89, 54.94], [1.49, 4.42, 53.33], [4.4, 7.37, 53.33], [0.03, 2.92, 51.99], [2.94, 5.89, 51.99], [1.49, 7.38, 50.64], [4.4, 4.41, 50.64], [2.94, 8.86, 49.05], [0.03, 5.89, 49.05], [1.49, 4.41, 47.46], [4.4, 7.38, 47.46], [0.03, 2.92, 46.11], [2.94, 5.89, 46.11], [1.49, 7.38, 44.76], [4.4, 4.41, 44.76], [2.94, 8.86, 43.17], [0.03, 5.89, 43.17], [1.49, 4.41, 41.58], [4.4, 7.38, 41.58], [0.03, 2.92, 40.23], [2.94, 5.89, 40.23], [1.53, 7.45, 38.79], [4.49, 4.56, 38.92], [2.94, 8.88, 37.03], [5.8, 6.12, 37.19], [1.21, 4.01, 36.08], [4.38, 7.37, 35.32], [3.2, 5.29, 35.35]], "relaxed_positions_A": [[0.0, 8.91, 7.36], [2.92, 8.91, 7.36], [4.37, 7.62, 8.0], [1.46, 10.2, 8.01], [4.37, 10.25, 8.03], [1.46, 7.57, 8.03], [4.37, 0.11, 9.68], [1.46, 5.83, 9.68], [4.37, 8.88, 9.74], [1.46, 8.94, 9.75], [2.9, 1.63, 10.58], [0.01, 1.63, 10.58], [2.92, 4.32, 10.58], [5.82, 4.31, 10.58], [2.94, 10.24, 10.57], [5.81, 10.24, 10.57], [2.89, 7.58, 10.57], [0.02, 7.58, 10.57], [1.46, 3.02, 11.35], [4.37, 2.92, 11.35], [1.46, 11.85, 11.52], [4.37, 5.97, 11.51], [5.83, 8.91, 12.28], [2.91, 8.91, 12.28], [1.46, 1.71, 13.0], [4.37, 4.23, 13.0], [1.46, 4.27, 13.02], [4.38, 1.67, 13.01], [4.37, 7.6, 13.1], [1.46, 10.22, 13.11], [4.37, 10.18, 13.12], [1.46, 7.64, 13.11], [0.0, 2.97, 13.84], [2.92, 2.97, 13.84], [4.37, 0.04, 14.62], [1.46, 5.9, 14.62], [4.37, 8.87, 14.78], [1.46, 8.95, 14.78], [2.89, 1.64, 15.54], [0.03, 1.64, 15.54], [2.94, 4.3, 15.54], [5.8, 4.3, 15.54], [2.94, 10.24, 15.62], [5.8, 10.24, 15.62], [2.89, 7.58, 15.62], [0.03, 7.58, 15.62], [1.46, 3.01, 16.39], [4.37, 2.93, 16.39], [1.46, 11.84, 16.55], [4.37, 5.98, 16.55], [0.0, 8.91, 17.32], [2.92, 8.91, 17.32], [1.46, 1.7, 18.04], [4.37, 4.24, 18.04], [1.46, 4.28, 18.07], [4.37, 1.66, 18.07], [4.37, 7.6, 18.14], [1.46, 10.22, 18.14], [4.37, 10.18, 18.17], [1.46, 7.64, 18.17], [0.0, 2.97, 18.89], [2.92, 2.97, 18.89], [4.37, 0.04, 19.66], [1.46, 5.9, 19.66], [4.37, 8.87, 19.83], [1.46, 8.95, 19.83], [2.89, 1.64, 20.59], [0.03, 1.64, 20.59], [2.94, 4.3, 20.59], [5.8, 4.3, 20.59], [2.94, 10.24, 20.67], [5.8, 10.24, 20.67], [2.89, 7.58, 20.67], [0.03, 7.58, 20.67], [1.46, 3.01, 21.43], [4.37, 2.93, 21.43], [1.46, 11.84, 21.6], [4.37, 5.98, 21.6], [0.0, 8.91, 22.37], [2.92, 8.91, 22.37], [1.46, 1.7, 23.09], [4.37, 4.24, 23.09], [1.46, 4.28, 23.12], [4.37, 1.66, 23.12], [4.37, 7.6, 23.19], [1.46, 10.22, 23.19], [4.37, 10.18, 23.22], [1.46, 7.64, 23.22], [0.0, 2.97, 23.94], [2.92, 2.97, 23.94], [4.37, 0.04, 24.71], [1.46, 5.9, 24.71], [4.37, 8.87, 24.88], [1.46, 8.95, 24.88], [2.89, 1.64, 25.64], [0.03, 1.64, 25.64], [2.94, 4.3, 25.64], [5.8, 4.3, 25.64], [2.94, 10.24, 25.72], [5.8, 10.24, 25.72], [2.89, 7.58, 25.72], [0.03, 7.58, 25.72], [1.46, 3.01, 26.48], [4.37, 2.93, 26.48], [1.46, 11.84, 26.65], [4.37, 5.98, 26.65], [0.0, 8.91, 27.42], [2.92, 8.91, 27.42], [1.46, 1.7, 28.12], [4.37, 4.24, 28.12], [1.46, 4.28, 28.15], [4.37, 1.65, 28.15], [4.37, 7.63, 28.24], [1.46, 10.19, 28.25], [4.37, 10.15, 28.28], [1.46, 7.67, 28.28], [0.0, 2.97, 28.96], [2.92, 2.97, 28.97], [4.36, 0.03, 29.77], [1.47, 5.91, 29.77], [4.37, 8.87, 29.95], [1.46, 8.95, 29.95], [2.88, 1.63, 30.66], [0.03, 1.63, 30.65], [2.95, 4.31, 30.67], [5.81, 4.3, 30.66], [2.91, 10.24, 30.69], [5.82, 10.24, 30.69], [2.92, 7.57, 30.69], [0.01, 7.57, 30.69], [1.46, 3.0, 31.49], [4.37, 2.93, 31.49], [1.44, 11.75, 31.67], [4.39, 6.06, 31.68], [1.39, 1.7, 33.14], [4.44, 4.23, 33.13], [1.46, 4.22, 33.11], [4.38, 1.7, 33.1], [5.83, 2.96, 33.93], [2.92, 2.96, 34.04], [0.03, 8.88, 56.68], [1.64, 1.31, 56.65], [4.24, 10.51, 56.65], [2.94, 2.94, 54.97], [0.03, 11.85, 54.98], [1.49, 10.37, 53.37], [4.4, 1.45, 53.37], [0.03, 8.88, 52.03], [2.94, 11.85, 52.03], [1.49, 1.46, 50.67], [4.4, 10.37, 50.67], [2.94, 2.94, 49.09], [0.03, 11.85, 49.09], [1.49, 10.37, 47.5], [4.4, 1.46, 47.5], [0.03, 8.88, 46.14], [2.94, 11.85, 46.14], [1.49, 1.46, 44.79], [4.4, 10.37, 44.79], [2.94, 2.94, 43.2], [0.03, 11.85, 43.2], [1.49, 10.37, 41.62], [4.4, 1.46, 41.62], [0.03, 8.88, 40.26], [2.94, 11.85, 40.26], [1.41, 1.33, 38.96], [4.35, 10.28, 38.86], [2.95, 2.94, 37.67], [0.09, 11.61, 37.26], [1.51, 10.41, 35.39], [4.72, 1.79, 36.06], [2.79, 0.53, 35.32], [0.03, 2.94, 56.68], [1.64, 7.24, 56.65], [4.24, 4.57, 56.65], [2.94, 8.88, 54.97], [0.03, 5.91, 54.98], [1.49, 4.43, 53.37], [4.4, 7.39, 53.37], [0.03, 2.94, 52.03], [2.94, 5.91, 52.03], [1.49, 7.4, 50.67], [4.4, 4.43, 50.67], [2.94, 8.88, 49.09], [0.03, 5.91, 49.09], [1.49, 4.43, 47.5], [4.4, 7.4, 47.5], [0.03, 2.94, 46.14], [2.94, 5.91, 46.14], [1.49, 7.4, 44.79], [4.4, 4.43, 44.79], [2.94, 8.88, 43.2], [0.03, 5.91, 43.2], [1.49, 4.43, 41.62], [4.4, 7.4, 41.62], [0.03, 2.94, 40.26], [2.94, 5.91, 40.26], [1.54, 7.48, 38.87], [4.48, 4.55, 38.95], [2.94, 8.88, 37.07], [5.81, 6.15, 37.26], [1.15, 4.07, 36.08], [4.37, 7.35, 35.39], [3.09, 5.35, 35.35]], "largest_force_eV_per_A": 0.068}, "notes_on_the_results": {"warnings": ["The slab of CaNb₂O₄ carries a field. The values are less sure for that.", "Alone, the slab of CaNb₂O₄ has states deep in its gap, as a face that isn't fully reconstructed does. Its bare levels, the dipole and the work may therefore be far from a real surface's, and so may the line-up where the crystals hardly bond.", "InGaAs₂'s bare levels, and so the dipole, are those of its partly filled plane, and may be far from a real surface's. So may the line-up, where the crystals hardly bond.", "Alone, the slab of InGaAs₂ has rearranged, moving an atom of Ga by 1.2 Å. Its bare levels are that slab's, and the work is measured against it.", "Another arrangement ties with the reported one, so its values could have come first.", "A pair of endings that didn't go on to DFT is about as low in the potential, and the standard errors don't allow for it."], "why_null": "Values of other_endings, work_of_separation_J_per_m2, interface_dipole_eV, valence_offset_eV, conduction_offset_eV and alignment that aren't known to be sound are left out."}, "run_times": ["structure search with the learned potential PET-MAD and D3 (204 atoms): 502 s on 16 vCPUs (AMD EPYC).", "r²SCAN+rVV10 potentials and edges of a bulk crystal in our DFT code, 2 runs (4 to 28 atoms): 6 to 12 s each on 16 vCPUs (AMD EPYC, Intel Xeon).", "HSE06 band edges of a bulk crystal in our DFT code (28 atoms): 9 s on 60 vCPUs (AMD EPYC).", "HSE06 band edges of a bulk crystal in our DFT code (4 atoms): 7 s on 16 vCPUs (AMD EPYC).", "r²SCAN+rVV10 relaxation of a slab in our DFT code, 7 runs (64 to 204 atoms): 132 to 1,637 s each on 16 vCPUs (AMD EPYC, Intel Xeon).", "r²SCAN+rVV10 single point of a slab in our DFT code, 7 runs (64 to 204 atoms): 57 to 448 s each on 16 vCPUs (AMD EPYC, Intel Xeon).", "structure search with the learned potential PET-MAD and D3 (204 atoms): 364 s on 16 vCPUs (AMD EPYC).", "r²SCAN+rVV10 single point of a slab in our DFT code, 3 runs (140 to 204 atoms): 93 to 254 s each on 16 vCPUs (AMD EPYC).", "r²SCAN+rVV10 single point of a slab in our DFT code, 2 runs (64 atoms): 80 s each on 8 vCPUs (AMD EPYC).", "potentials and band edges of a bulk crystal in our DFT code, in r²SCAN+rVV10, 2 runs (4 to 28 atoms): 8 to 13 s each on 16 vCPUs (Intel Xeon).", "r²SCAN+rVV10 relaxation of a slab in our DFT code, 3 runs (140 to 204 atoms): 332 to 1,493 s each on 32 vCPUs (Intel Xeon).", "r²SCAN+rVV10 single point of a slab in our DFT code, 2 runs (204 atoms): 187 to 204 s each on 32 vCPUs (AMD EPYC).", "r²SCAN+rVV10 relaxation of a slab in our DFT code (64 atoms): 197 s on 16 vCPUs (Intel Xeon).", "energies of bare slabs, with their faces cut and relaxed, in the learned potential PET-MAD with D3, 2 runs (64 to 140 atoms): 29 to 49 s each on 4 vCPUs (Intel Xeon).", "HSE06 band edges of CaNb₂O₄, at listed points and over the zone, in our DFT code (28 atoms): 26 s on 16 vCPUs (AMD EPYC).", "HSE06 band edges of InGaAs₂, at listed points and over the zone, in our DFT code (4 atoms): 11 s on 16 vCPUs (Intel Xeon)."]}